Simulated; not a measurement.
{"material": "I4/mmm TiGa₃(101) on P3₁21 Te(10-10)", "family": "metals on semiconductors and insulators", "design": {"substrate": "Te", "film": "TiGa3", "fit": 1}, "method": "One abrupt interface between two stoichiometric slabs in vacuum, at 0 K, with the film strained to the substrate. Indices are on the axes of each space group's standard setting. Each crystal was relaxed beforehand in r²SCAN+rVV10 in VASP. The learned potential PET-MAD ranked its faces and endings, and with D3 chose the arrangement, and but for magnetic metals and some other magnets set the film's thinning and inner displacements and each slab's far face, which DFT holds as they are. r²SCAN+rVV10 in our DFT code (PAW, 480 eV, dipole correction) relaxed up to 6 Å on each side of the interface, and the same atoms of each slab alone, for up to three pairs of endings. The values are those of the pair with the highest work of separation less the cost of its two cuts, which is the potential's less what the bare slabs gain in DFT. Band edges are those of the unstrained bulk crystals in HSE06, plus any spin–orbit shift from r²SCAN in VASP, lined up by the atoms' potentials in each slab's middle, and followed to the interface along any field there.", "check_against_measurements": {"summary": "The barriers were compared with published measurements on 249 pairs, whatever face was measured and with a pair's two barriers related by its measured gap, and were 0.45 eV off for electrons and 0.53 for holes (root mean square), with the largest misses on wide gaps. Their differences between two substrates under one metal beat predicting none, though for electrons only narrowly without the gaps of over 5 eV, but those between two metals on one substrate didn't: they were 0.44 eV off against 0.38, though 70% of those measured at 0.2 eV or more had the right sign. The works were compared with those of 62 pairs, mostly from liquid drops on ceramics or glass and then raised by 28% (the median by which the solid metals' calculated surface energies exceed their liquids' measured surface tensions), and were 0.76 J/m² too high on average, most of all on nitrides, SiC and diamond, and their differences were worse than predicting none (1.04 against 0.54 J/m²). The dipole is unchecked. Where two metals' barriers were calculated to differ by 0.65 eV or more, the measured difference was typically a third of that, so a ranking of metals is the calculation's, and may not hold in real contacts. The 25 electron barriers that were calculated at 0.6 eV or less, with 1.5 eV or more for holes, were 0.5 eV too low on average. About a fifth of the library was added after this comparison: most of its magnets, ordered alloys and semimetals, every crystal of over 24 atoms, and those with Pr, Nd or a noble gas. Eleven electron barriers with those metals, seven of them Cr's, were then 0.77 eV off, or 0.43 without Cr on BN, which was 2.2 eV too low. Three more were stopped unfinished.", "properties": {"electron barrier": {"bar": "missed, with an error in a change of substrate of 0.63 eV, against a bar of 0.40 and 1.31 for predicting no change", "least_change_taken_as_resolved": "0.65 eV"}, "hole barrier": {"bar": "missed, with an error in a change of substrate of 0.80 eV, against a bar of 0.40 and 1.71 for predicting no change", "least_change_taken_as_resolved": "0.8 eV"}}, "failed": {"a barrier's change between two metals on one substrate": "an error of 0.44 eV, against a bar of 0.40 and 0.38 for predicting no change", "work of separation": "an error in a change of 1.04 J/m², against a bar of 0.45 and 0.54 for predicting no change"}}, "known_limit": "Against measurements of liquid metals on crystals with a gap, this method's works of separation did worse than predicting no change. They are those of ideal, clean faces, and can be many times the measured ones, above all on diamond, SiC and nitrides.", "warnings": ["Nothing tests how far the two crystals would react in time, or whether this interface could be grown. Other faces, endings or oxygen contents can give very different values."], "caution": "Some of these results are doubtful; see the notes after them.", "substrate": {"formula": "Te", "space_group": "P3_121", "lattice_lengths_A": [4.467, 4.467, 5.95], "face": "(10-10)", "cells_in_the_ending": 1, "outer_planes_before_relaxing": "Te, Te at 1.0 Å, Te at 2.1 Å", "hse06_gap_eV": 0.41, "r2scan_rvv10_gap_without_spin_orbit_coupling_eV": 0.34, "spin_orbit_coupling_included": true, "bare_ionisation_energy_eV": 4.7, "bare_electron_affinity_eV": 4.29}, "film": {"formula": "TiGa3", "space_group": "I4/mmm", "lattice_lengths_A": [3.751, 3.751, 8.709], "face": "(101)", "cells_in_the_ending": 1, "outer_planes_before_relaxing": "Ga, Ti at 0.9 Å, Ga at 1.7 Å, Ga at 2.6 Å", "on_the_relaxed_bare_face": "each element's outermost atom lies at a depth of 0.0 Å for Ga and 0.8 Å for Ti", "note": "The lattice lengths are the unstrained crystal's, and the bare levels the strained film's.", "bare_work_function_eV": 4.56}, "fit": "6 cells of TiGa₃(101) on 4 of Te(10-10), with [13-1] along [1-21-3], in 106.3 Å² and 168 atoms; the film is strained by +2.8% and −3.1% in the plane and +0.2% along its normal", "values": {"electron_barrier_eV": 0.22, "hole_barrier_eV": 0.2, "work_of_separation_J_per_m2": 1.67, "shortest_distance_across_A": 2.5, "interface_dipole_eV": 0.05}, "standard_errors": {"electron_barrier_eV": 0.2, "hole_barrier_eV": 0.2, "interface_dipole_eV": 0.2}, "definitions": {"electron_barrier_eV": "The substrate's conduction edge less the Fermi level.", "hole_barrier_eV": "The Fermi level less the substrate's valence edge.", "work_of_separation_J_per_m2": "The energy to part the interface into two relaxed slabs, with the film still strained.", "shortest_distance_across_A": "The shortest distance between an atom of the substrate and one of the film.", "interface_dipole_eV": "How far joining raises the film's levels against the substrate's, from where a common vacuum level puts them.", "standard_errors": "Rough allowances for tied endings, a field in a slab, charge in r²SCAN's bands or a semimetal's gap on the k-mesh. They aren't statistical, and leave out the method's own error."}, "search": ["the learned potential PET-MAD, with D3's dispersion, relaxed 32 placings of 2 pairs of endings, and has a work of separation of 1.79 J/m² for this one", "Te ends, before relaxing and in one cell of its face, in Te, Te at 1.0 Å, Te at 2.1 Å", "TiGa₃ ends, before relaxing and in one cell of its face, in Ga, Ti at 0.9 Å, Ga at 1.7 Å, Ga at 2.6 Å"], "other_endings": ["in the same DFT with TiGa₃ ending in Ga, Ga at 0.9 Å, Ti at 1.7 Å, Ga at 2.6 Å, which ranks 0.68 J/m² behind: electron barrier 0.28 eV, hole barrier 0.14 eV, dipole −0.15 eV and work of separation 0.99 J/m², with a bare work function of 4.42 eV for TiGa₃ and Ga–Te nearest across (its joined cell's furthest atom, of Te, moved 2.14 Å; less sure, for a rearranged joined cell and the start of a reaction or of mixing)"], "bonding": "shortest distance across 2.50 Å (Ga–Te, the film's atom first); contacts within 1.17 times their covalent radii and 0.7 Å of both atoms' shortest: Ga–Te 12.2 per nm² at 2.50–3.01 Å, Ti–Te 13.2 per nm² at 2.70–3.15 Å", "structure": {"cell_A": [[4.467, 5.95, 0.0], [-13.4, 5.95, 0.0], [0.0, 0.0, 50.4]], "symbols": "Te Te Te Te Te Te Te Te Te Te Te Te Te Te Te Te Te Te Te Te Te Te Te Te Te Te Te Te Te Te Te Te Te Te Te Te Te Te Te Te Te Te Te Te Te Te Te Te Te Te Te Te Te Te Te Te Te Te Te Te Te Te Te Te Te Te Te Te Te Te Te Te Ga Ga Ti Ga Ga Ga Ti Ga Ga Ga Ti Ga Ga Ga Ti Ga Ga Ga Ti Ga Ga Ga Ti Ga Ga Ga Ti Ga Ga Ga Ti Ga Ga Ga Ti Ga Ga Ga Ti Ga Ga Ga Ti Ga Ga Ga Ti Ga Ga Ga Ti Ga Ga Ga Ti Ga Ga Ga Ti Ga Ga Ga Ti Ga Ga Ga Ti Ga Ga Ga Ti Ga Ga Ga Ti Ga Ga Ga Ti Ga Ga Ga Ti Ga Ga Ga Ti Ga Ga Ga Ti Ga Ga Ga Ti Ga", "substrate_atoms": 72, "positions_from_the_learned_potential_A": [[-6.18, 5.84, 7.26], [-7.86, 7.85, 8.17], [-6.12, 9.83, 9.28], [-8.36, 5.94, 11.18], [-5.65, 7.93, 12.19], [-8.34, 9.92, 13.22], [-6.11, 5.95, 15.03], [-7.88, 7.93, 16.06], [-6.11, 9.92, 17.09], [-8.34, 5.95, 18.9], [-5.65, 7.93, 19.93], [-8.34, 9.92, 20.95], [-6.11, 5.95, 22.77], [-7.88, 7.93, 23.8], [-5.99, 9.89, 24.74], [-8.17, 5.24, 26.64], [-6.51, 7.15, 29.17], [-7.59, 10.32, 28.56], [-1.72, 5.84, 7.26], [-3.4, 7.85, 8.17], [-6.12, 3.88, 9.28], [-3.89, 5.94, 11.18], [-1.18, 7.93, 12.19], [-8.34, 3.97, 13.22], [-1.64, 5.95, 15.03], [-3.42, 7.93, 16.06], [-6.11, 3.97, 17.09], [-3.87, 5.95, 18.9], [-1.18, 7.93, 19.93], [-8.34, 3.97, 20.95], [-1.64, 5.95, 22.77], [-3.42, 7.93, 23.8], [-5.84, 4.62, 25.37], [-4.17, 6.88, 26.22], [-1.41, 4.96, 28.5], [-3.05, 8.47, 29.19], [-10.65, 5.84, 7.26], [1.07, 1.9, 8.17], [2.82, 3.88, 9.28], [-12.83, 5.94, 11.18], [-10.12, 7.93, 12.19], [0.59, 3.97, 13.22], [-10.57, 5.95, 15.03], [1.05, 1.98, 16.06], [2.83, 3.97, 17.09], [-12.81, 5.95, 18.9], [-10.12, 7.93, 19.93], [0.59, 3.97, 20.95], [-10.57, 5.95, 22.77], [1.05, 1.98, 23.8], [3.31, 4.67, 25.24], [-12.76, 6.77, 26.26], [-10.1, 6.78, 29.19], [2.17, 3.78, 28.53], [2.75, 5.84, 7.26], [-3.4, 1.9, 8.17], [-1.65, 3.88, 9.28], [0.57, 5.94, 11.18], [-1.18, 1.98, 12.19], [-3.87, 3.97, 13.22], [2.83, 5.95, 15.03], [-3.42, 1.98, 16.06], [-1.64, 3.97, 17.09], [0.59, 5.95, 18.9], [-1.18, 1.98, 19.93], [-3.87, 3.97, 20.95], [2.83, 5.95, 22.77], [-3.42, 1.98, 23.8], [-1.63, 3.94, 24.75], [0.99, 5.71, 26.54], [-1.1, 1.04, 29.59], [-3.96, 3.04, 29.13], [-0.76, 7.69, 43.14], [-2.23, 5.7, 42.53], [0.05, 4.49, 41.62], [-0.6, 7.06, 40.64], [-1.99, 4.71, 39.87], [-2.64, 7.31, 38.99], [-0.31, 5.92, 38.14], [-5.43, 2.55, 37.28], [-2.35, 6.13, 36.41], [-0.03, 4.76, 35.57], [-0.67, 7.34, 34.7], [-2.09, 4.93, 33.83], [-2.77, 7.62, 33.07], [-0.39, 6.19, 32.2], [2.07, 4.85, 31.21], [-2.45, 6.29, 30.59], [-1.5, 2.73, 43.14], [1.49, 6.7, 42.53], [3.77, 5.48, 41.62], [-1.35, 2.1, 40.64], [1.73, 5.7, 39.87], [-3.39, 2.36, 38.99], [-1.06, 0.97, 38.14], [-1.71, 3.54, 37.28], [1.37, 7.12, 36.41], [3.71, 5.76, 35.55], [-1.41, 2.4, 34.7], [1.65, 5.94, 33.88], [-3.46, 2.54, 32.92], [-1.15, 1.21, 32.3], [-12.16, 5.82, 31.08], [0.38, 6.43, 29.82], [-4.48, 6.7, 43.14], [-5.95, 4.71, 42.53], [-3.67, 3.5, 41.62], [-4.32, 6.07, 40.64], [-5.71, 3.72, 39.87], [-6.37, 6.32, 38.99], [-4.04, 4.93, 38.14], [-4.68, 7.51, 37.28], [-6.07, 5.14, 36.41], [-3.75, 3.76, 35.54], [-4.39, 6.34, 34.72], [-5.79, 3.96, 33.88], [-6.41, 6.54, 33.02], [-4.1, 5.14, 32.13], [-1.87, 3.65, 31.08], [-6.13, 5.1, 30.56], [-7.46, 10.67, 43.14], [-8.93, 8.68, 42.53], [-6.65, 7.47, 41.62], [-7.3, 10.04, 40.64], [-8.69, 7.69, 39.87], [-9.34, 10.29, 38.99], [-7.01, 8.9, 38.14], [-12.13, 5.52, 37.28], [-9.05, 9.1, 36.41], [-6.72, 7.74, 35.58], [-7.37, 10.32, 34.72], [-8.73, 7.95, 33.87], [-9.35, 10.57, 32.96], [-7.07, 9.15, 32.12], [-4.75, 7.75, 31.28], [-9.12, 9.28, 30.48], [-8.2, 5.71, 43.14], [-5.21, 9.67, 42.53], [-2.93, 8.46, 41.62], [-8.05, 5.08, 40.64], [-4.97, 8.68, 39.87], [-10.09, 5.33, 38.99], [-7.76, 3.94, 38.14], [-8.41, 6.52, 37.28], [-5.33, 10.09, 36.41], [-3.01, 8.73, 35.58], [-8.14, 5.37, 34.73], [-5.08, 8.93, 33.86], [-10.18, 5.57, 32.96], [-7.87, 4.21, 32.2], [-5.58, 2.74, 31.3], [-5.38, 10.2, 30.41], [2.22, 3.73, 43.14], [0.75, 1.74, 42.53], [-10.37, 6.48, 41.62], [-11.02, 9.05, 40.64], [-12.41, 6.69, 39.87], [0.33, 3.35, 38.99], [-10.74, 7.91, 38.14], [2.02, 4.53, 37.28], [0.63, 2.16, 36.41], [-10.43, 6.75, 35.56], [2.29, 3.39, 34.69], [-12.47, 6.96, 33.84], [0.23, 3.68, 32.93], [-10.76, 8.14, 32.23], [-8.42, 6.76, 31.31], [0.81, 2.57, 30.53]], "relaxed_positions_A": [[-6.18, 5.84, 7.26], [-7.86, 7.85, 8.17], [-6.12, 9.83, 9.28], [-8.36, 5.94, 11.18], [-5.65, 7.93, 12.19], [-8.34, 9.92, 13.22], [-6.11, 5.95, 15.03], [-7.88, 7.93, 16.06], [-6.11, 9.92, 17.09], [-8.34, 5.95, 18.9], [-5.65, 7.93, 19.93], [-8.34, 9.92, 20.95], [-6.11, 5.95, 22.77], [-7.88, 7.93, 23.8], [-6.0, 9.92, 24.74], [-8.18, 5.34, 26.62], [-6.44, 7.12, 29.17], [-7.5, 10.3, 28.62], [-1.72, 5.84, 7.26], [-3.4, 7.85, 8.17], [-6.12, 3.88, 9.28], [-3.89, 5.94, 11.18], [-1.18, 7.93, 12.19], [-8.34, 3.97, 13.22], [-1.64, 5.95, 15.03], [-3.42, 7.93, 16.06], [-6.11, 3.97, 17.09], [-3.87, 5.95, 18.9], [-1.18, 7.93, 19.93], [-8.34, 3.97, 20.95], [-1.64, 5.95, 22.77], [-3.42, 7.93, 23.8], [-5.93, 4.57, 25.27], [-4.16, 6.88, 26.17], [-1.55, 4.96, 28.5], [-3.07, 8.51, 29.23], [-10.65, 5.84, 7.26], [1.07, 1.9, 8.17], [2.82, 3.88, 9.28], [-12.83, 5.94, 11.18], [-10.12, 7.93, 12.19], [0.59, 3.97, 13.22], [-10.57, 5.95, 15.03], [1.05, 1.98, 16.06], [2.83, 3.97, 17.09], [-12.81, 5.95, 18.9], [-10.12, 7.93, 19.93], [0.59, 3.97, 20.95], [-10.57, 5.95, 22.77], [1.05, 1.98, 23.8], [3.17, 4.63, 25.18], [-12.86, 6.81, 26.19], [-10.02, 6.77, 29.16], [2.21, 3.78, 28.6], [2.75, 5.84, 7.26], [-3.4, 1.9, 8.17], [-1.65, 3.88, 9.28], [0.57, 5.94, 11.18], [-1.18, 1.98, 12.19], [-3.87, 3.97, 13.22], [2.83, 5.95, 15.03], [-3.42, 1.98, 16.06], [-1.64, 3.97, 17.09], [0.59, 5.95, 18.9], [-1.18, 1.98, 19.93], [-3.87, 3.97, 20.95], [2.83, 5.95, 22.77], [-3.42, 1.98, 23.8], [-1.62, 3.97, 24.72], [0.84, 5.63, 26.56], [-1.03, 0.98, 29.59], [-3.97, 2.93, 29.15], [-0.74, 7.69, 43.2], [-2.21, 5.7, 42.59], [0.06, 4.49, 41.68], [-0.59, 7.06, 40.7], [-1.98, 4.7, 39.93], [-2.63, 7.31, 39.05], [-0.3, 5.92, 38.2], [-5.41, 2.54, 37.34], [-2.33, 6.12, 36.48], [-0.02, 4.74, 35.62], [-0.65, 7.32, 34.75], [-2.05, 4.92, 33.86], [-2.73, 7.56, 33.11], [-0.31, 6.19, 32.19], [2.11, 4.85, 31.22], [-2.42, 6.29, 30.63], [-1.48, 2.73, 43.2], [1.51, 6.69, 42.59], [3.79, 5.48, 41.68], [-1.33, 2.1, 40.7], [1.75, 5.7, 39.93], [-3.37, 2.35, 39.05], [-1.04, 0.96, 38.2], [-1.69, 3.53, 37.34], [1.39, 7.11, 36.48], [3.72, 5.74, 35.62], [-1.4, 2.39, 34.75], [1.67, 5.92, 33.94], [-3.44, 2.51, 32.94], [-1.16, 1.2, 32.33], [-12.12, 5.81, 31.13], [0.41, 6.31, 29.74], [-4.46, 6.69, 43.2], [-5.93, 4.71, 42.59], [-3.66, 3.49, 41.68], [-4.31, 6.06, 40.7], [-5.7, 3.71, 39.93], [-6.35, 6.32, 39.05], [-4.02, 4.93, 38.2], [-4.67, 7.5, 37.34], [-6.06, 5.13, 36.48], [-3.72, 3.74, 35.6], [-4.37, 6.31, 34.77], [-5.76, 3.94, 33.95], [-6.39, 6.52, 33.05], [-4.1, 5.13, 32.19], [-1.87, 3.62, 31.08], [-6.12, 5.1, 30.61], [-7.44, 10.66, 43.2], [-8.91, 8.67, 42.59], [-6.64, 7.46, 41.68], [-7.29, 10.03, 40.7], [-8.68, 7.68, 39.93], [-9.33, 10.28, 39.05], [-7.0, 8.89, 38.2], [-12.11, 5.52, 37.34], [-9.03, 9.1, 36.48], [-6.7, 7.72, 35.63], [-7.35, 10.31, 34.77], [-8.71, 7.94, 33.94], [-9.33, 10.56, 32.99], [-7.04, 9.11, 32.19], [-4.71, 7.72, 31.31], [-9.08, 9.28, 30.53], [-8.18, 5.7, 43.2], [-5.19, 9.66, 42.59], [-2.91, 8.45, 41.68], [-8.03, 5.07, 40.7], [-4.95, 8.67, 39.93], [-10.07, 5.32, 39.05], [-7.74, 3.93, 38.2], [-8.39, 6.51, 37.34], [-5.31, 10.09, 36.48], [-2.99, 8.71, 35.64], [-8.11, 5.35, 34.78], [-5.05, 8.91, 33.94], [-10.16, 5.56, 33.01], [-7.84, 4.19, 32.26], [-5.58, 2.72, 31.33], [-5.32, 10.23, 30.5], [2.24, 3.72, 43.2], [0.76, 1.73, 42.59], [-10.36, 6.47, 41.68], [-11.01, 9.04, 40.7], [-12.4, 6.69, 39.93], [0.35, 3.34, 39.05], [-10.72, 7.9, 38.2], [2.03, 4.53, 37.34], [0.64, 2.15, 36.48], [-10.43, 6.73, 35.62], [2.32, 3.38, 34.73], [-12.46, 6.95, 33.9], [0.25, 3.67, 32.95], [-10.74, 8.12, 32.27], [-8.39, 6.73, 31.31], [0.82, 2.54, 30.57]], "largest_force_eV_per_A": 0.064}, "notes_on_the_results": {"warnings": ["The Fermi level has reached r²SCAN's own conduction band, whose carriers hold it back, so the barriers are less sure. The edges are read just behind the relaxed atoms.", "The joined cell has rearranged, moving an atom of Te in Te by 3.1 Å and an atom of Ga in TiGa₃ by 1.5 Å, and another search could end elsewhere."]}, "run_times": ["structure search with the learned potential PET-MAD and D3 (168 atoms): 363 s on 16 vCPUs (AMD EPYC).", "r²SCAN+rVV10 potentials and edges of a bulk crystal in our DFT code (3 atoms): 4 s on 16 vCPUs (AMD EPYC).", "HSE06 band edges of a bulk crystal in our DFT code (3 atoms): 7 s on 16 vCPUs (AMD EPYC).", "r²SCAN+rVV10 relaxation of a slab in our DFT code, 5 runs (72 to 168 atoms): 130 to 1,091 s each on 16 vCPUs (Intel Xeon).", "r²SCAN+rVV10 single point of a slab in our DFT code, 2 runs (168 atoms): 314 to 409 s each on 60 vCPUs (Intel Xeon).", "r²SCAN+rVV10 single point of a slab in our DFT code, 3 runs (72 to 96 atoms): 105 to 203 s each on 16 vCPUs (Intel Xeon)."]}